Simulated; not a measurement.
{"reaction": "SiF4 + AlH(CH3)2 → SiHF3 + Al(CH3)2F", "what": "Exchange of ligands in the gas: F on Si changes places with H on the Al of AlH(CH3)2.", "about": "One reaction of two uncharged molecules in the gas. The first is a precursor for atomic layer or chemical vapour deposition, a fragment of one or the product of its earlier exchanges, and the other a co-reactant, etchant, by-product or radical that it may meet. Such reactions run where doses overlap, and are only analogues of those on a surface. The reaction was listed by rule, so the same pair may react faster in another way, and its molecules may never have been made. Each is taken as a monomer, though some, such as BH3 and many of Al's, dimerise. Formulas show which atoms are joined, and no multiple bonds.", "method": {"program": "PySCF 2.15.1, in Gaussian basis sets with density fitting. Elements beyond Kr have scalar-relativistic core potentials, and lighter ones no relativity.", "search": "The learned potential OrbMol-v2 searched each molecule's shapes, conformers and spins. It sought the path from random guesses with the bonds half made, and by drawing the free molecules together, and followed each saddle down on both sides. Isomers of one complex are taken to interconvert freely.", "structures": "The lowest few forms of each molecule and the lowest path's saddles were relaxed in ωB97X-D3(BJ), in def2-TZVP with def2-SVP on C and H. So were that path's intermediates, and the reactants' complex and the deepest one where the potential binds them by over 34 kJ/mol, in one whole spin. That functional also gave the harmonic vibrations (by finite differences), the dipoles, the Mayer bond orders and the Hirshfeld charges, whose free atoms are spherical, spin-restricted Hartree–Fock ones.", "energies": "Single points on those structures in def2-TZVPD, with no counterpoise correction. ωB97M-V is the main method, and each molecule has the spin that is lowest in it. Open shells are unrestricted, and so is a singlet saddle, pair's complex or molecule with a partly filled d shell, where ωB97X-D3(BJ) finds that lower. Those states were tested for stability only in that functional, from which the others start. The d⁰ molecules of Cr, Ru and Os were tested too, unless a doubt says otherwise, but are taken as open shells only where all four functionals prefer that by 8 kJ/mol or more, since exact exchange favours it. Other singlet molecules are restricted and untested. r²SCAN has no exact exchange, and usually puts barriers too low. Spin–orbit coupling is left out, but for the levels of free O, OH and halogen atoms, which are from separate first-order PBE0 runs in our DFT code.", "CCSD(T)": "On restricted Hartree–Fock orbitals with a frozen core, in def2-TZVPP, plus MP2's change on going to def2-QZVPP. It isn't extrapolated to a complete basis. Transition metals' outer s and p shells, and the d shells of Ga to Br and In to I, are correlated in these valence bases with no counterpoise correction, which overbinds their saddles and complexes (by up to 26 kJ/mol, or 39%, in a few tests in MP2).", "thermal_terms": "Ideal gases at 1 bar, of rigid rotors with unscaled harmonic vibrations, each in one conformer. The entropy of modes under about 100 cm⁻¹ is damped by Grimme's formula. All the methods share these terms.", "rates": "Transition-state theory from the free reactants over each saddle, with Eckart's tunnelling. That is in series with their meeting, as hard spheres 5 Å across, and with the products' parting, by detailed balance with such a meeting (or for a single product, with its falling apart at kT/h). They're forward rates, in the limit of high pressure, with any complex in a steady state. An error of 10 kJ/mol changes one eightfold at 300 °C. The shared entropies' error can be tenfold too, and isn't in the spread."}, "known_errors": ["Against measurements on small molecules, ωB97M-V missed three of our five marks. Its reaction enthalpies are off by 7 kJ/mol on average (8%) in 27 cases with no transition metal, which passed, and by 20 (24%) in 14 with one, which missed. Its 16 rates of abstraction are off threefold on average, which passed. Its 12 other rates are off twentyfold, and their changes between like cases by 106%, which missed. The worst are its only two of transition metals: Ti(NMe2)4 with NH3 is ten million times too slow, for no known reason, and Fe(CO)4 with H2, which changes spin, 20,000 times too fast. Its 20 activation energies are off by 7 kJ/mol (42%), which missed. In that order CCSD(T), which lacks that Ti case, is off by 6%, 16%, elevenfold, eightfold and 21%. Four more cases have no calculated rate. Nearly all the rates are of silanes and germanes, and none is of Mo, W, Ru, Rh or Ir, nor of an exchange between centres, a silylation, an addition to an oxo or a transfer of O.", "In 47 random cases with a rate, most of them small, a separate search from other random starts gave one over ten times higher in 1 (2%), by 300,000 times, and over ten times lower in 2.", "DFT refines only the potential's lowest saddle for a stage, unless that fails. "], "molecules": {"SiF4": {"spin": "singlet", "reacting_bonds": ["Si–F 1.57 Å, order 1.20"], "charges_e": ["Si +0.69"], "dipole_D": 0.0, "symmetry_number": 12}, "AlH(CH3)2": {"spin": "singlet", "reacting_bonds": ["Al–H 1.59 Å, order 0.94"], "charges_e": ["Al +0.55"], "dipole_D": 0.75, "symmetry_number": 2}, "SiHF3": {"spin": "singlet", "reacting_bonds": ["Si–H 1.46 Å, order 0.97"], "charges_e": ["Si +0.61"], "dipole_D": 1.33, "symmetry_number": 3}, "Al(CH3)2F": {"spin": "singlet", "reacting_bonds": ["Al–F 1.67 Å, order 1.06"], "charges_e": ["Al +0.65"], "dipole_D": 1.97, "symmetry_number": 2}}, "reaction_enthalpy_at_298_K_kJ_mol": {"ωB97M-V": -52.8, "PW6B95-D3(BJ)": -54.2, "PBE0-D3(BJ)": -52.8, "r²SCAN-D4": -51.5, "CCSD(T)": -51.1, "range": "3.1 kJ/mol, 6% of their mean size", "signs": "agree"}, "of_which_zero_point_kJ_mol": 4.4, "reaction_entropy_at_298_K_J_mol_K": 17.6, "ωB97M-V_reaction_free_energy_at_1_bar_kJ_mol": {"100 °C": -59.4, "200 °C": -61.0, "300 °C": -62.5, "400 °C": -64.1}, "paths": [{"whole_spin": "singlet", "tries": 128, "path": "The lowest found. A lower one may exist.", "stages": [{"saddle_between": "the reactants' complex and an intermediate with both the old and the new bonds, by descents in DFT", "imaginary_mode_cm-1": "67i", "enthalpy_over_the_free_reactants_at_298_K_kJ_mol": {"ωB97M-V": -18.5, "PW6B95-D3(BJ)": -19.1, "PBE0-D3(BJ)": -17.0, "r²SCAN-D4": -21.0, "CCSD(T)": -12.5, "range": "8.5 kJ/mol, 48% of their mean size", "signs": "agree"}, "of_which_zero_point_kJ_mol": 5.2, "entropy_at_298_K_J_mol_K": -155.1, "parting": ["Si–F 1.61 Å, order 0.99", "Al–H 1.61 Å, order 0.83"], "forming": ["Si–H 2.46 Å, order 0.12", "Al–F 2.18 Å, order 0.19"], "charge_on_the_first_reactants_atoms_e": 0.08, "structure_Å": "F 0.00 0.00 0.00; Si -0.46 0.17 -1.49; F -0.87 1.73 -1.57; F 0.79 -0.14 -2.39; F -1.69 -0.77 -1.70; Al -1.53 2.22 -3.58; C -0.14 3.49 -4.10; H 0.88 3.08 -3.93; H -0.22 4.44 -3.54; H -0.21 3.74 -5.17; C -3.38 2.72 -3.24; H -3.46 3.68 -2.69; H -3.93 2.86 -4.18; H -3.92 1.96 -2.66; H -1.21 0.66 -3.78"}, {"saddle_between": "an intermediate with both the old and the new bonds and the products' complex, by descents on the potential, whose saddle is like this one", "imaginary_mode_cm-1": "83i", "enthalpy_over_the_free_reactants_at_298_K_kJ_mol": {"ωB97M-V": -21.5, "PW6B95-D3(BJ)": -27.9, "PBE0-D3(BJ)": -25.7, "r²SCAN-D4": -29.7, "CCSD(T)": -12.9, "range": "16.8 kJ/mol, 71% of their mean size", "signs": "agree"}, "of_which_zero_point_kJ_mol": 11.0, "entropy_at_298_K_J_mol_K": -164.7, "parting": ["Si–F 1.79 Å, order 0.64", "Al–H 1.75 Å, order 0.42"], "forming": ["Si–H 1.62 Å, order 0.55", "Al–F 1.85 Å, order 0.53"], "other_bonds_between_the_two": ["Si–Al 2.73 Å, order 0.18"], "charge_on_the_first_reactants_atoms_e": -0.16, "structure_Å": "F 0.00 0.00 0.00; Si -1.58 -0.21 0.03; F -2.18 1.06 -0.69; F -1.60 -1.53 -0.88; F -1.52 0.28 1.75; Al -3.21 -0.31 2.22; C -4.43 1.19 2.31; H -4.33 1.74 3.26; H -5.48 0.85 2.25; H -4.26 1.90 1.49; C -3.06 -1.90 3.31; H -2.86 -1.64 4.37; H -4.00 -2.48 3.30; H -2.25 -2.56 2.98; H -3.01 -0.77 0.55"}], "lowest_complexes_found": [{"what": "the products' complex", "enthalpy_over_the_free_reactants_at_298_K_kJ_mol": {"ωB97M-V": -92.8, "PW6B95-D3(BJ)": -93.7, "PBE0-D3(BJ)": -87.5, "r²SCAN-D4": -93.2, "range": "6.2 kJ/mol, 7% of their mean size", "signs": "agree"}, "entropy_at_298_K_J_mol_K": -140.7, "parting": ["Si–F 2.32 Å, order 0.21", "Al–H 3.53 Å, order 0.00"], "forming": ["Si–H 1.45 Å, order 0.97", "Al–F 1.73 Å, order 0.82"], "other_bonds_between_the_two": ["F–Al 2.03 Å, order 0.31"], "charge_on_the_first_reactants_atoms_e": -0.14}, {"what": "an intermediate with both the old and the new bonds", "enthalpy_over_the_free_reactants_at_298_K_kJ_mol": {"ωB97M-V": -22.4, "PW6B95-D3(BJ)": -28.6, "PBE0-D3(BJ)": -26.9, "r²SCAN-D4": -30.8, "range": "8.4 kJ/mol, 31% of their mean size", "signs": "agree"}, "entropy_at_298_K_J_mol_K": -155.9, "parting": ["Si–F 1.72 Å, order 0.72", "Al–H 1.71 Å, order 0.49"], "forming": ["Si–H 1.67 Å, order 0.48", "Al–F 1.90 Å, order 0.46"], "other_bonds_between_the_two": ["Si–Al 2.72 Å, order 0.17"], "charge_on_the_first_reactants_atoms_e": -0.14}]}], "rates": {"°C": [100, 200, 300, 400], "log10_rate_constant_cm3_per_molecule_and_s": {"ωB97M-V": [-12.3, -12.8, -13.1, -13.2], "PW6B95-D3(BJ)": [-12.0, -12.5, -12.8, -13.0], "PBE0-D3(BJ)": [-12.3, -12.7, -13.0, -13.1], "r²SCAN-D4": [-11.7, -12.3, -12.6, -12.8], "CCSD(T)": [-13.4, -13.6, -13.8, -13.8], "range": [1.7, 1.3, 1.2, 1.0]}, "ωB97M-V_log10_chance_per_collision": [-2.9, -3.4, -3.7, -3.9], "ωB97M-V_limited_at_300_°C_by": "a saddle", "ωB97M-V_tunnelling_factor_at_the_highest_saddle": [1.0, 1.0, 1.0, 1.0]}, "doubts": ["Some of these results are doubtful; see the notes after them."], "notes_on_the_results": {"doubts": ["Its highest saddle lies below the free reactants in electronic energy, where transition-state theory overstates the rate. No barrier was sought on the way into the complex before it."]}, "run_times": ["search over shapes, conformers and spins, with the learned potential OrbMol-v2, 4 runs (5 to 10 atoms): 12 to 19 s each on 4 vCPUs (AMD EPYC, Intel Xeon).", "ωB97X-D3(BJ) relaxations and vibrations, and single points in four functionals, in PySCF (5 atoms): 58 s on 8 vCPUs (AMD EPYC).", "ωB97X-D3(BJ) relaxations and vibrations, and single points in four functionals, in PySCF, 3 runs (5 to 10 atoms): 61 to 127 s each on 4 vCPUs (AMD EPYC).", "search for a reaction's path, with the learned potential OrbMol-v2, 2 runs (15 atoms): 339 to 455 s each on 16 vCPUs (AMD EPYC).", "ωB97X-D3(BJ) saddle search and vibrations, and single points in four functionals, in PySCF, 2 runs (15 atoms): 994 to 1,825 s each on 8 vCPUs (Intel Xeon).", "ωB97X-D3(BJ) relaxation of a complex, its vibrations, and single points in four functionals, in PySCF, 2 runs (15 atoms): 782 to 866 s each on 8 vCPUs (AMD EPYC).", "CCSD(T) in a triple-zeta basis, and MP2 in that and a quadruple-zeta one, in PySCF, 2 runs (15 atoms): 2,243 to 2,290 s each on 16 vCPUs (AMD EPYC, Intel Xeon).", "CCSD(T) in a triple-zeta basis, and MP2 in that and a quadruple-zeta one, in PySCF, 2 runs (5 to 10 atoms): 86 to 176 s each on 8 vCPUs (AMD EPYC).", "CCSD(T) in a triple-zeta basis, and MP2 in that and a quadruple-zeta one, in PySCF, 2 runs (5 to 10 atoms): 62 to 158 s each on 4 vCPUs (AMD EPYC)."]}